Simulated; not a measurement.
{"material": "Fm-3m PtIn₂(110) on Cmcm CaSO₄(100)", "family": "metals on semiconductors and insulators", "design": {"substrate": "CaSO4", "film": "PtIn2", "fit": 1}, "method": "One abrupt interface between two stoichiometric slabs in vacuum, at 0 K, with the film strained to the substrate. Indices are on the axes of each space group's standard setting. Each crystal was relaxed beforehand in r²SCAN+rVV10 in VASP. The learned potential PET-MAD ranked its faces and endings, and with D3 chose the arrangement, and but for magnetic metals and some other magnets set the film's thinning and inner displacements and each slab's far face, which DFT holds as they are. r²SCAN+rVV10 in our DFT code (PAW, 480 eV, dipole correction) relaxed up to 6 Å on each side of the interface, and the same atoms of each slab alone, for up to three pairs of endings. The values are those of the pair with the highest work of separation less the cost of its two cuts, which is the potential's less what the bare slabs gain in DFT. Band edges are those of the unstrained bulk crystals in HSE06, plus any spin–orbit shift from r²SCAN in VASP, lined up by the atoms' potentials in each slab's middle, and followed to the interface along any field there.", "check_against_measurements": {"summary": "The barriers were compared with published measurements on 249 pairs, whatever face was measured and with a pair's two barriers related by its measured gap, and were 0.45 eV off for electrons and 0.53 for holes (root mean square), with the largest misses on wide gaps. Their differences between two substrates under one metal beat predicting none, though for electrons only narrowly without the gaps of over 5 eV, but those between two metals on one substrate didn't: they were 0.44 eV off against 0.38, though 70% of those measured at 0.2 eV or more had the right sign. The works were compared with those of 62 pairs, mostly from liquid drops on ceramics or glass and then raised by 28% (the median by which the solid metals' calculated surface energies exceed their liquids' measured surface tensions), and were 0.76 J/m² too high on average, most of all on nitrides, SiC and diamond, and their differences were worse than predicting none (1.04 against 0.54 J/m²). The dipole is unchecked. Where two metals' barriers were calculated to differ by 0.65 eV or more, the measured difference was typically a third of that, so a ranking of metals is the calculation's, and may not hold in real contacts. The 25 electron barriers that were calculated at 0.6 eV or less, with 1.5 eV or more for holes, were 0.5 eV too low on average. About a fifth of the library was added after this comparison: most of its magnets, ordered alloys and semimetals, every crystal of over 24 atoms, and those with Pr, Nd or a noble gas. Eleven electron barriers with those metals, seven of them Cr's, were then 0.77 eV off, or 0.43 without Cr on BN, which was 2.2 eV too low. Three more were stopped unfinished.", "properties": {"electron barrier": {"bar": "missed, with an error in a change of substrate of 0.63 eV, against a bar of 0.40 and 1.31 for predicting no change", "least_change_taken_as_resolved": "0.65 eV"}, "hole barrier": {"bar": "missed, with an error in a change of substrate of 0.80 eV, against a bar of 0.40 and 1.71 for predicting no change", "least_change_taken_as_resolved": "0.8 eV"}}, "failed": {"a barrier's change between two metals on one substrate": "an error of 0.44 eV, against a bar of 0.40 and 0.38 for predicting no change", "work of separation": "an error in a change of 1.04 J/m², against a bar of 0.45 and 0.54 for predicting no change"}}, "known_limit": "Against measurements of liquid metals on crystals with a gap, this method's works of separation did worse than predicting no change. They are those of ideal, clean faces, and can be many times the measured ones, above all on diamond, SiC and nitrides.", "warnings": ["Nothing tests how far the two crystals would react in time, or whether this interface could be grown. Other faces, endings or oxygen contents can give very different values."], "substrate": {"formula": "CaSO4", "space_group": "Cmcm", "lattice_lengths_A": [6.945, 6.18, 6.971], "face": "(100)", "cells_in_the_ending": 1, "outer_planes_before_relaxing": "O₂, Ca₂S₂O₄ at 1.2 Å, O₂ at 2.4 Å", "on_the_relaxed_bare_face": "each element's outermost atom lies at a depth of 0.0 Å for O, 1.1 Å for S and 1.2 Å for Ca", "hse06_gap_eV": 8.22, "r2scan_rvv10_gap_without_spin_orbit_coupling_eV": 6.95, "spin_orbit_coupling_included": false, "bare_ionisation_energy_eV": 8.86, "bare_electron_affinity_eV": 0.65}, "film": {"formula": "PtIn2", "space_group": "Fm-3m", "lattice_lengths_A": [6.387, 6.387, 6.387], "face": "(110)", "cells_in_the_ending": 1, "outer_planes_before_relaxing": "PtIn₂, PtIn₂ at 2.3 Å", "on_the_relaxed_bare_face": "each element's outermost atom lies at a depth of 0.0 Å for In and 0.2 Å for Pt", "note": "The lattice lengths are the unstrained crystal's, and the bare levels the strained film's.", "bare_work_function_eV": 4.45}, "fit": "3 cells of PtIn₂(110) on 2 of CaSO₄(100), with [001] along [010], in 86.2 Å² and 198 atoms; the film is strained by +2.9% and −3.2% in the plane and +0.6% along its normal", "values": {"electron_barrier_eV": 3.72, "hole_barrier_eV": 4.5, "work_of_separation_J_per_m2": 0.41, "shortest_distance_across_A": 2.74, "interface_dipole_eV": 0.09}, "standard_errors": {}, "definitions": {"electron_barrier_eV": "The substrate's conduction edge less the Fermi level.", "hole_barrier_eV": "The Fermi level less the substrate's valence edge.", "work_of_separation_J_per_m2": "The energy to part the interface into two relaxed slabs, with the film still strained.", "shortest_distance_across_A": "The shortest distance between an atom of the substrate and one of the film.", "interface_dipole_eV": "How far joining raises the film's levels against the substrate's, from where a common vacuum level puts them."}, "search": ["the learned potential PET-MAD, with D3's dispersion, relaxed 32 placings, and has a work of separation of 0.60 J/m² for this one", "CaSO₄ ends, before relaxing and in one cell of its face, in O₂, Ca₂S₂O₄ at 1.2 Å, O₂ at 2.4 Å", "PtIn₂ ends, before relaxing and in one cell of its face, in PtIn₂, PtIn₂ at 2.3 Å"], "other_endings": [], "bonding": "shortest distance across 2.74 Å (In–O, the film's atom first); contacts within 1.17 times their covalent radii and 0.7 Å of both atoms' shortest: Pt–Ca 1.2 per nm² at 3.48 Å, In–Ca 2.3 per nm² at 3.69–3.70 Å", "structure": {"cell_A": [[6.18, 0.0, 0.0], [0.0, 13.942, 0.0], [0.0, 0.0, 48.0]], "symbols": "O O Ca Ca S S O O O O O O O O Ca Ca S S O O O O O O O O Ca Ca S S O O O O O O O O Ca Ca S S O O O O O O O O Ca Ca S S O O O O O O O O Ca Ca S S O O O O O O O O Ca Ca S S O O O O O O O O Ca Ca S S O O O O O O O O Ca Ca S S O O O O O O O O Ca Ca S S O O O O O O O O Ca Ca S S O O O O O O O O Ca Ca S S O O O O O O Pt In In Pt In In Pt In In Pt In In Pt In In Pt In In Pt In In Pt In In Pt In In Pt In In Pt In In Pt In In Pt In In Pt In In Pt In In Pt In In Pt In In Pt In In", "substrate_atoms": 144, "positions_from_the_learned_potential_A": [[0.05, 5.23, 7.44], [6.13, 1.75, 7.44], [4.07, 1.74, 8.68], [2.11, 5.23, 8.68], [0.93, 1.75, 8.51], [5.25, 5.23, 8.51], [4.33, 4.06, 8.45], [1.85, 2.92, 8.45], [1.85, 0.57, 8.45], [4.33, 6.4, 8.45], [0.19, 1.74, 9.8], [6.0, 5.23, 9.8], [3.03, 5.23, 10.89], [3.15, 1.74, 10.89], [0.92, 1.74, 12.06], [5.26, 5.23, 12.07], [4.03, 1.74, 12.08], [2.15, 5.23, 12.08], [1.27, 4.05, 12.07], [4.91, 2.93, 12.07], [4.91, 0.56, 12.07], [1.27, 6.41, 12.07], [3.16, 1.74, 13.27], [3.02, 5.23, 13.27], [6.11, 5.23, 14.37], [0.07, 1.74, 14.37], [4.01, 1.74, 15.56], [2.17, 5.23, 15.56], [0.94, 1.74, 15.56], [5.24, 5.23, 15.56], [4.36, 4.05, 15.56], [1.82, 2.92, 15.56], [1.82, 0.56, 15.56], [4.36, 6.41, 15.56], [0.07, 1.74, 16.75], [6.11, 5.23, 16.75], [3.02, 5.23, 17.84], [3.16, 1.74, 17.84], [0.92, 1.74, 19.03], [5.26, 5.23, 19.03], [4.03, 1.74, 19.03], [2.15, 5.23, 19.03], [1.27, 4.05, 19.03], [4.91, 2.92, 19.03], [4.91, 0.56, 19.03], [1.27, 6.41, 19.03], [3.16, 1.74, 20.22], [3.02, 5.23, 20.22], [6.11, 5.23, 21.32], [0.07, 1.74, 21.32], [4.0, 1.75, 22.44], [2.18, 5.24, 22.45], [0.93, 1.75, 22.51], [5.25, 5.22, 22.51], [4.37, 4.04, 22.53], [1.81, 2.93, 22.54], [1.81, 0.56, 22.54], [4.37, 6.41, 22.55], [0.03, 1.74, 23.7], [6.15, 5.21, 23.7], [2.98, 5.2, 24.8], [3.19, 1.75, 24.78], [0.93, 1.76, 25.85], [5.24, 5.25, 25.88], [4.02, 1.76, 26.0], [2.16, 5.24, 26.03], [1.28, 4.05, 26.12], [4.91, 2.93, 26.05], [4.91, 0.58, 26.06], [1.24, 6.41, 26.03], [3.09, 1.76, 27.16], [3.09, 5.32, 27.18], [0.05, 12.2, 7.44], [6.13, 8.72, 7.44], [4.07, 8.72, 8.68], [2.11, 12.2, 8.68], [0.93, 8.72, 8.51], [5.25, 12.2, 8.51], [4.33, 11.03, 8.45], [1.85, 9.89, 8.45], [1.85, 7.55, 8.45], [4.33, 13.37, 8.45], [0.19, 8.72, 9.8], [6.0, 12.2, 9.8], [3.03, 12.2, 10.89], [3.15, 8.71, 10.89], [0.92, 8.71, 12.06], [5.26, 12.2, 12.07], [4.03, 8.71, 12.08], [2.15, 12.2, 12.08], [1.27, 11.02, 12.07], [4.91, 9.9, 12.07], [4.91, 7.53, 12.07], [1.27, 13.38, 12.07], [3.16, 8.71, 13.27], [3.02, 12.2, 13.27], [6.11, 12.2, 14.37], [0.07, 8.71, 14.37], [4.01, 8.71, 15.56], [2.17, 12.2, 15.56], [0.94, 8.71, 15.56], [5.24, 12.2, 15.56], [4.36, 11.02, 15.56], [1.82, 9.89, 15.56], [1.82, 7.53, 15.56], [4.36, 13.38, 15.56], [0.07, 8.71, 16.75], [6.11, 12.2, 16.75], [3.02, 12.2, 17.84], [3.16, 8.71, 17.84], [0.92, 8.71, 19.03], [5.26, 12.2, 19.03], [4.03, 8.71, 19.03], [2.15, 12.2, 19.03], [1.27, 11.02, 19.03], [4.91, 9.89, 19.03], [4.91, 7.53, 19.03], [1.27, 13.38, 19.03], [3.16, 8.71, 20.22], [3.02, 12.2, 20.22], [6.11, 12.2, 21.32], [0.07, 8.71, 21.32], [4.0, 8.72, 22.47], [2.18, 12.2, 22.45], [0.92, 8.72, 22.52], [5.25, 12.21, 22.51], [4.37, 11.03, 22.55], [1.81, 9.9, 22.54], [1.81, 7.53, 22.54], [4.37, 13.39, 22.53], [0.04, 8.72, 23.71], [6.15, 12.23, 23.7], [2.98, 12.25, 24.81], [3.22, 8.72, 24.8], [0.92, 8.73, 25.96], [5.24, 12.21, 25.88], [4.0, 8.73, 26.05], [2.16, 12.21, 26.03], [1.24, 11.04, 26.03], [4.91, 9.91, 26.1], [4.91, 7.55, 26.11], [1.28, 13.4, 26.12], [3.05, 8.73, 27.17], [3.09, 12.13, 27.18], [3.48, 1.77, 40.45], [4.98, 13.39, 40.56], [1.98, 13.39, 40.56], [0.39, 13.39, 38.29], [1.91, 1.77, 38.27], [5.05, 1.77, 38.26], [3.48, 1.78, 36.02], [5.01, 13.4, 36.02], [1.95, 13.4, 36.02], [0.39, 13.39, 33.77], [1.91, 1.78, 33.76], [5.03, 1.77, 33.75], [3.46, 1.77, 31.48], [4.98, 13.4, 31.55], [1.93, 13.37, 31.52], [0.31, 13.38, 29.32], [1.78, 1.77, 29.38], [5.03, 1.77, 29.29], [3.48, 6.42, 40.45], [4.98, 4.1, 40.56], [1.98, 4.1, 40.56], [0.39, 4.1, 38.29], [1.91, 6.42, 38.27], [5.05, 6.42, 38.26], [3.48, 6.42, 36.02], [5.01, 4.1, 36.02], [1.95, 4.1, 36.02], [0.39, 4.1, 33.77], [1.92, 6.42, 33.75], [5.04, 6.42, 33.75], [3.48, 6.42, 31.45], [4.98, 4.09, 31.55], [1.93, 4.12, 31.52], [0.31, 4.1, 29.32], [1.92, 6.39, 29.23], [5.13, 6.46, 29.31], [3.48, 11.07, 40.45], [4.98, 8.75, 40.56], [1.98, 8.74, 40.56], [0.39, 8.74, 38.29], [1.91, 11.07, 38.27], [5.05, 11.07, 38.26], [3.48, 11.07, 36.02], [5.01, 8.75, 36.02], [1.95, 8.75, 36.02], [0.39, 8.74, 33.78], [1.92, 11.07, 33.75], [5.04, 11.07, 33.75], [3.48, 11.06, 31.45], [5.01, 8.74, 31.54], [1.97, 8.74, 31.55], [0.45, 8.74, 29.32], [1.91, 11.09, 29.23], [5.13, 11.02, 29.32]], "relaxed_positions_A": [[0.05, 5.23, 7.44], [6.13, 1.75, 7.44], [4.07, 1.74, 8.68], [2.11, 5.23, 8.68], [0.93, 1.75, 8.51], [5.25, 5.23, 8.51], [4.33, 4.06, 8.45], [1.85, 2.92, 8.45], [1.85, 0.57, 8.45], [4.33, 6.4, 8.45], [0.19, 1.74, 9.8], [6.0, 5.23, 9.8], [3.03, 5.23, 10.89], [3.15, 1.74, 10.89], [0.92, 1.74, 12.06], [5.26, 5.23, 12.07], [4.03, 1.74, 12.08], [2.15, 5.23, 12.08], [1.27, 4.05, 12.07], [4.91, 2.93, 12.07], [4.91, 0.56, 12.07], [1.27, 6.41, 12.07], [3.16, 1.74, 13.27], [3.02, 5.23, 13.27], [6.11, 5.23, 14.37], [0.07, 1.74, 14.37], [4.01, 1.74, 15.56], [2.17, 5.23, 15.56], [0.94, 1.74, 15.56], [5.24, 5.23, 15.56], [4.36, 4.05, 15.56], [1.82, 2.92, 15.56], [1.82, 0.56, 15.56], [4.36, 6.41, 15.56], [0.07, 1.74, 16.75], [6.11, 5.23, 16.75], [3.02, 5.23, 17.84], [3.16, 1.74, 17.84], [0.92, 1.74, 19.03], [5.26, 5.23, 19.03], [4.03, 1.74, 19.03], [2.15, 5.23, 19.03], [1.27, 4.05, 19.03], [4.91, 2.92, 19.03], [4.91, 0.56, 19.03], [1.27, 6.41, 19.03], [3.16, 1.74, 20.22], [3.02, 5.23, 20.22], [6.11, 5.23, 21.32], [0.07, 1.74, 21.32], [4.02, 1.74, 22.48], [2.17, 5.24, 22.5], [0.95, 1.74, 22.5], [5.24, 5.23, 22.5], [4.35, 4.04, 22.5], [1.83, 2.93, 22.5], [1.83, 0.56, 22.5], [4.35, 6.41, 22.51], [0.07, 1.74, 23.69], [6.11, 5.22, 23.7], [2.98, 5.23, 24.77], [3.2, 1.74, 24.74], [0.93, 1.74, 25.92], [5.25, 5.23, 25.96], [4.01, 1.75, 25.97], [2.16, 5.22, 26.0], [1.26, 4.04, 26.03], [4.91, 2.92, 26.01], [4.91, 0.57, 26.01], [1.25, 6.4, 26.03], [3.07, 1.74, 27.11], [3.1, 5.24, 27.14], [0.05, 12.2, 7.44], [6.13, 8.72, 7.44], [4.07, 8.72, 8.68], [2.11, 12.2, 8.68], [0.93, 8.72, 8.51], [5.25, 12.2, 8.51], [4.33, 11.03, 8.45], [1.85, 9.89, 8.45], [1.85, 7.55, 8.45], [4.33, 13.37, 8.45], [0.19, 8.72, 9.8], [6.0, 12.2, 9.8], [3.03, 12.2, 10.89], [3.15, 8.71, 10.89], [0.92, 8.71, 12.06], [5.26, 12.2, 12.07], [4.03, 8.71, 12.08], [2.15, 12.2, 12.08], [1.27, 11.02, 12.07], [4.91, 9.9, 12.07], [4.91, 7.53, 12.07], [1.27, 13.38, 12.07], [3.16, 8.71, 13.27], [3.02, 12.2, 13.27], [6.11, 12.2, 14.37], [0.07, 8.71, 14.37], [4.01, 8.71, 15.56], [2.17, 12.2, 15.56], [0.94, 8.71, 15.56], [5.24, 12.2, 15.56], [4.36, 11.02, 15.56], [1.82, 9.89, 15.56], [1.82, 7.53, 15.56], [4.36, 13.38, 15.56], [0.07, 8.71, 16.75], [6.11, 12.2, 16.75], [3.02, 12.2, 17.84], [3.16, 8.71, 17.84], [0.92, 8.71, 19.03], [5.26, 12.2, 19.03], [4.03, 8.71, 19.03], [2.15, 12.2, 19.03], [1.27, 11.02, 19.03], [4.91, 9.89, 19.03], [4.91, 7.53, 19.03], [1.27, 13.38, 19.03], [3.16, 8.71, 20.22], [3.02, 12.2, 20.22], [6.11, 12.2, 21.32], [0.07, 8.71, 21.32], [4.01, 8.71, 22.53], [2.16, 12.19, 22.5], [0.94, 8.71, 22.51], [5.24, 12.2, 22.5], [4.35, 11.02, 22.51], [1.82, 9.9, 22.52], [1.82, 7.53, 22.52], [4.35, 13.39, 22.5], [0.06, 8.72, 23.71], [6.11, 12.21, 23.7], [2.98, 12.21, 24.77], [3.23, 8.72, 24.79], [0.93, 8.72, 26.06], [5.25, 12.21, 25.96], [4.02, 8.72, 26.05], [2.16, 12.21, 26.0], [1.25, 11.04, 26.03], [4.93, 9.89, 26.08], [4.93, 7.54, 26.09], [1.26, 13.39, 26.02], [3.08, 8.72, 27.17], [3.09, 12.2, 27.14], [3.42, 1.77, 40.67], [4.92, 13.39, 40.78], [1.92, 13.38, 40.78], [0.33, 13.39, 38.51], [1.85, 1.77, 38.49], [4.99, 1.77, 38.48], [3.42, 1.77, 36.24], [4.95, 13.39, 36.24], [1.89, 13.39, 36.24], [0.33, 13.39, 33.98], [1.87, 1.77, 33.95], [4.98, 1.77, 33.97], [3.43, 1.77, 31.65], [4.94, 13.39, 31.75], [1.89, 13.37, 31.72], [0.29, 13.38, 29.5], [1.77, 1.77, 29.52], [4.99, 1.77, 29.42], [3.42, 6.41, 40.67], [4.92, 4.09, 40.78], [1.92, 4.09, 40.78], [0.33, 4.09, 38.51], [1.85, 6.42, 38.49], [4.99, 6.42, 38.48], [3.42, 6.42, 36.24], [4.95, 4.09, 36.24], [1.89, 4.09, 36.24], [0.33, 4.1, 33.98], [1.87, 6.41, 33.96], [4.98, 6.42, 33.97], [3.43, 6.42, 31.64], [4.94, 4.1, 31.75], [1.89, 4.11, 31.72], [0.29, 4.11, 29.5], [1.88, 6.4, 29.38], [5.05, 6.46, 29.44], [3.42, 11.06, 40.67], [4.92, 8.74, 40.78], [1.92, 8.74, 40.78], [0.33, 8.74, 38.51], [1.85, 11.06, 38.49], [4.99, 11.06, 38.48], [3.42, 11.06, 36.24], [4.95, 8.74, 36.24], [1.89, 8.74, 36.24], [0.33, 8.74, 33.98], [1.87, 11.07, 33.96], [4.98, 11.06, 33.97], [3.43, 11.06, 31.64], [4.97, 8.74, 31.72], [1.92, 8.74, 31.75], [0.39, 8.74, 29.5], [1.88, 11.08, 29.38], [5.05, 11.03, 29.44]], "largest_force_eV_per_A": 0.152}, "run_times": ["structure search with the learned potential PET-MAD and D3 (198 atoms): 605 s on 16 vCPUs (AMD EPYC).", "r²SCAN+rVV10 potentials and edges of a bulk crystal in our DFT code (12 atoms): 5 s on 16 vCPUs (AMD EPYC).", "HSE06 band edges of a bulk crystal in our DFT code (12 atoms): 8 s on 16 vCPUs (AMD EPYC).", "r²SCAN+rVV10 relaxation of a slab in our DFT code, 3 runs (54 to 198 atoms): 111 to 4,256 s each on 16 vCPUs (Intel Xeon).", "r²SCAN+rVV10 single point of a slab in our DFT code, 3 runs (54 to 198 atoms): 57 to 778 s each on 16 vCPUs (Intel Xeon)."]}